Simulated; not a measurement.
{"formula": "SeAt", "space_group": "P-1", "property": "band gap", "method": {"name": "HSE06, without phonons or spin–orbit coupling, but for the values that name the coupling", "program": "dft", "known_error": "In our tests on 150 semiconductors to which it gave 1 to 4 eV, HSE06 missed the measured gap by 0.3 eV on average, and was up to about 1 eV too narrow in ionic ones."}, "notes": ["HSE06's band edges were sought on its k-mesh, at points where the ground state's bands lie at or near their edges, and where its own levels pointed to a narrower gap. So a place that symmetry doesn't fix is usually taken from those bands, and is only rough.", "The change that spin–orbit coupling makes to the gap is from HSE06 made self-consistent with it.", "In our tests on 16 gaps under 4 eV, HSE06 with the coupling was 0.2 eV narrower than measured on average, and it can be 1 eV narrower in an ionic crystal.", "Coordinates of k are in the reciprocal axes of the conventional cell.", "The remaining notes are on the crystal's structure and ground state.", "Nearly all the compounds of At from which the hull is built are copies of like elements' compounds, so a missing competing phase is likelier than usual.", "Spin–orbit coupling, left out unless a result names it, is strong in At. In our r²SCAN tests it raised four astatides' formation energies by 0.2 eV per At atom, lowered KAtF₄'s by as much, and narrowed the astatides' gaps by up to 0.9 eV."], "structure": {"cell": {"a": 4.603, "b": 6.436, "c": 6.609, "alpha": 94.46, "beta": 106.7, "gamma": 115.21}, "sites": [["Se", "2i", 0.2218, 0.4898, 0.1369], ["At", "1a", 0, 0, 0], ["At", "1g", 0, 0.5, 0.5]], "relaxed_in": "r²SCAN+rVV10", "starting_structure": "a guess, made by putting other elements into another crystal's structure, with its cell estimated from like compounds, by learned potentials and a fit to DFT's volumes"}, "values": {"band_gap_eV": 1.31, "gap_type": "indirect", "valence_top_at": "zone-boundary point k = (0.5, −0.5, 0)", "conduction_bottom_at": "near k = (−0.26, 0.51, 0.14)", "least_direct_gap_eV": 1.49, "least_direct_gap_at": "zone-boundary point k = (0.5, −0.5, 0)", "band_gap_with_spin_orbit_eV": 1.4, "least_direct_gap_with_spin_orbit_eV": 1.51}, "ground_state": {"method": "r²SCAN+rVV10", "program": "dft", "energy_above_hull_meV_per_atom": 26, "band_gap_eV": 0.97, "band_gap_with_spin_orbit_eV": 1.03, "magnetic_order": "none"}, "run_times": {"this_property": ["HSE06 single point with band energies, 2 runs (4 atoms): 13 s (24 k-points, bands at 2 k-points) and 45 s (96 k-points, bands at 7 k-points) on 16 vCPUs (Intel Xeon).", "HSE06+SOC single point with band energies (4 atoms, 24 k-points, bands at 2 k-points): 2.1 min on 16 vCPUs (Intel Xeon).", "Together these used 50 vCPU-minutes."]}}